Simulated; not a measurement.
{"series": "Thermal ALD from Ni(CH2CHCH2)Cp and SiH4", "what_changes": "the film or its face", "about": "These values are gathered from the members' own records, and the series may have further members that aren't given here. A pair of members is compared in the methods that have both. The methods disagree on it if two put it in opposite orders, each by more than any stated margin, and it's otherwise too close to tell if one is within that margin. Signs are counted likewise. A percentage is null where the mean size is within the margin. Agreement between methods doesn't show that they're right.", "quantities": [{"quantity": "the lowest temperature at which the film grows, limited or not, in K", "methods_and_checks": ["Our own mean-field simulations of thermal ALD on one face of the film, every 25 °C from 50 to 650 °C, with rate constants from plane-wave DFT: rev-vdW-DF2's structures and vibrations, and each functional's single points. Doses are 10 Pa of the precursor for 2 s and 100 Pa of each co-reactant for 10 s. optB88-vdW is close kin to rev-vdW-DF2, and RPBE has no dispersion, which can give a molecule a false barrier to landing. The model has only the film's own surface and buries free carbon only where a quantity says so, so it can miss the decomposition that ends a real window. It assumes that by-products never return, so that an uphill cycle can run, that a dose of Si or B limits itself, and that just one layer of a compound film can react in a cycle, and mixes freely. It also assumes that H and a co-reactant's own species don't crowd the precursor's, though in DFT's layers they do. Many windows rest on that, so a note gives rev-vdW-DF2's value with shared crowding where it differs. Each cycle has its own list of steps, whose choice can change a carbon-bearing precursor's growth hundreds of times, and decide whether there is any. A full layer can jam, since a step's products need their whole size in it, which can give a false lack of growth. Growth can be very sensitive to those sizes: making one residue 7% smaller cut one cycle's a hundredfold, and giving fragments that differ only in H their own sizes, in place of one, moved some onsets by over 200 K, in several functionals alike. Growth counts as the film's where it's near its composition, the precursor doesn't go on depositing with its residues, and no one foreign solid stays favoured, with over one atom a nm² of its foreign elements on the face, through all the doses (in unlimited growth, the precursor's) of the last cycle, or of most of the last ones where they swing. One usually is after some dose, so a real film may be impure. Growth doesn't count as self-limited where a longer dose of the precursor, or of a co-reactant with Al or Zn, was found to raise the deposit steeply, to several layers. All four functionals put every checked deposition from a halide, a carbonyl or RuO4 too far uphill, by about half of its enthalpy's mean size, so a lack of growth, or etching, may be false even where they agree. This model missed our pass mark against published processes (70% of each outcome right, and temperatures within 50 K, better than guessing their median and 75% in order). So did an earlier version, whose cases guided its changes. It ran at its own doses, on flat faces, and is fitted to no case, but wasn't built blind to any. Growth counted, self-limited or not, at any temperature that the paper tried, unless one foreign solid stayed favoured. The figures are rev-vdW-DF2's. Its new cases are too few for a pass. Of 6 processes that grew the metal, it grew it in 3, but all of those are just old cases with one more dose. In 6 that grew an oxide or a nitride, it grew no metal, but nothing else either. For 7 precursors, its temperatures of decomposition were a mean 219 K from the published ones (42% of the absolute temperature; +162 K with its sign), or 120 K (23%; +40 K) if their carbon can become graphite, against 85 K for guessing their median. Many of the published ones are only upper bounds, and one is disputed. On the old cases, which are no test of the changes, it grew the metal in 19 of the 24 that did (RPBE in 4, and rev-vdW-DF2 in 2 if every adsorbate crowds every other), and wrongly in 3 of the 11 that didn't. It was off by 78 K (16%; +58 K) in 18 lowest reported temperatures of growth, against 47 K for guessing, and by 267 K (50%; +255 K) in 8 of decomposition, or 126 K (24%; +37 K) with graphite, against 86 K. Temperatures outside 50 to 650 °C count as those ends, and without graphite 9 of the 15 precursors didn't decompose below 650 °C. Most of the processes that grew the metal burn the ligands of Ru, Rh or Ir, and none confirms the model's growth from a chloride, or of a silicide or an aluminide. The model also missed our pass mark on published processes for Co, Cu, Ni, Pt, W and four nitrides, with no silicide or aluminide among them. They were listed beforehand, but the model was then changed after runs on closely related cycles, and a few weren't calculated. In rev-vdW-DF2 it grew the metal in 13 of 15 that did (7 if every adsorbate crowds every other, and 4 in RPBE), though two of those were only a Cu precursor's own decomposition. The count stayed at 13 until more of nitrogen's steps were added, which made it 14, but that came after these results had been seen, so the gain is no test. It grew the metal in just 2 of 12 more that had been set aside as poorer tests. It grew a conducting nitride in 2 of 10 that did, and only from 450 °C. Of 28 that gave an oxide, another nitride or nothing, it wrongly grew the conductor in 11 (4 with that crowding), and nothing in 14. With O₂ or O₃ as the only co-reactant, all 12 processes of Co, Cu, Ni and W really gave oxides, but it gave the metal in 7. It was off by a mean 122 K (23% of the absolute temperature; +89 K with its sign) in 11 lowest reported temperatures of growth, most of all on the nitrides, against 79 K for guessing their median. In 11 temperatures of decomposition, many only bounds and none on Cu or Ni, it was off by 264 K (51%; +264 K), or 135 K (26%; +84 K) with graphite, against 66 K. Those figures count as 650 °C the 2 that didn't grow below that, and the 7 that didn't decompose (1 with graphite)."], "members": [{"member": "NiSi(010)", "note": "None up to 923 K in rev-vdW-DF2, r²SCAN+rVV10 and RPBE. Perhaps lower in optB88-vdW. With shared crowding, 323 K. The cycles already deposit from 348 K in RPBE (solid SiC), and only the favouring of that solid keeps this from counting. How much of it would form wasn't calculated. Any metal from the precursor by itself grows at this compound face's rates, though it would soon cover the face, so such growth may be false. As the precursor lands, a ligand already lets go of much of its hold on the metal, so its binding includes that, and its first barriers aren't those of the whole molecule. Whether a search finds such a form is partly chance, and can make similar precursors' binding differ by over 2 eV. The precursor's carbon has no sink in the model's main runs, so any that stays shuts the face, and limits the growth by assumption. A lack of deposition by the precursor alone, or a window's upper end, is therefore no sign that it's stable. In the other limit, if its carbon can also become graphite with no barrier, which may be too easy, the precursor alone first goes on depositing at 175 °C in rev-vdW-DF2. Only bare C atoms and chains become graphite, so any other fragments can jam the face, and delay that by over 100 K. Growth counts as self-limited at 475 °C in RPBE, though it's unlimited at a lower temperature. Only thresholds tell the two apart, so it may still rise in step with the dose. Near or below the simulated amounts of Ni*, DFT's layers rebuild the face or react, so their saturation is unsure, and a real face may go on reacting.", "optB88-vdW": 323.0}, {"member": "NiSi(111)", "note": "None up to 923 K in rev-vdW-DF2, r²SCAN+rVV10, optB88-vdW and RPBE. The precursor's carbon has no sink in the model's main runs, so any that stays shuts the face, and limits the growth by assumption. A lack of deposition by the precursor alone, or a window's upper end, is therefore no sign that it's stable. In the other limit, if its carbon can also become graphite with no barrier, which may be too easy, the precursor alone still stops up to 650 °C in rev-vdW-DF2. Other residues, or fragments that don't reach bare C, can still shut the face, so that is no sign of stability either."}, {"member": "NiSi₂(111)", "note": "None up to 923 K in RPBE. The cycles already deposit from 698 K in rev-vdW-DF2 (solid SiC) and 748 K in optB88-vdW (solid C), and only the favouring of that solid keeps this from counting. How much of it would form wasn't calculated. Any metal from the precursor by itself grows at this compound face's rates, though it would soon cover the face, so such growth may be false. The precursor's carbon has no sink in the model's main runs, so any that stays shuts the face, and limits the growth by assumption. A lack of deposition by the precursor alone, or a window's upper end, is therefore no sign that it's stable. In the other limit, if its carbon can also become graphite with no barrier, which may be too easy, the precursor alone first goes on depositing at 550 °C in rev-vdW-DF2. Only bare C atoms and chains become graphite, so any other fragments can jam the face, and delay that by over 100 K. At 250 °C in rev-vdW-DF2; 225 °C in optB88-vdW, where no growth is given, Ni starts to deposit within 200 more cycles, though perhaps not as the pure film. A functional was run so long at one temperature at most, so growth may start late at others too. In rev-vdW-DF2 at 350 °C a dose converts or removes nearly all of the main solid in the one layer within reach, so with a deeper reach it might go on.", "rev-vdW-DF2": 923.0, "r²SCAN+rVV10": 623.0, "optB88-vdW": 923.0}, {"member": "δ-Ni₂Si(100)", "note": "None up to 923 K in rev-vdW-DF2, r²SCAN+rVV10, optB88-vdW and RPBE. Any metal from the precursor by itself grows at this compound face's rates, though it would soon cover the face, so such growth may be false. As the precursor lands, a ligand already lets go of much of its hold on the metal, so its binding includes that, and its first barriers aren't those of the whole molecule. Whether a search finds such a form is partly chance, and can make similar precursors' binding differ by over 2 eV. The precursor's carbon has no sink in the model's main runs, so any that stays shuts the face, and limits the growth by assumption. A lack of deposition by the precursor alone, or a window's upper end, is therefore no sign that it's stable. In the other limit, if its carbon can also become graphite with no barrier, which may be too easy, the precursor alone first goes on depositing at 475 °C in rev-vdW-DF2. Only bare C atoms and chains become graphite, so any other fragments can jam the face, and delay that by over 100 K. Near or below the simulated amounts of Si*, DFT's layers rebuild the face or react, so their saturation is unsure, and a real face may go on reacting."}]}, {"quantity": "the lowest temperature at which the precursor by itself goes on depositing its metal, or a carbide, nitride, oxide or phosphide of it, in K", "methods_and_checks": ["Our own mean-field simulations of thermal ALD on one face of the film, every 25 °C from 50 to 650 °C, with rate constants from plane-wave DFT: rev-vdW-DF2's structures and vibrations, and each functional's single points. Doses are 10 Pa of the precursor for 2 s and 100 Pa of each co-reactant for 10 s. optB88-vdW is close kin to rev-vdW-DF2, and RPBE has no dispersion, which can give a molecule a false barrier to landing. The model has only the film's own surface and buries free carbon only where a quantity says so, so it can miss the decomposition that ends a real window. It assumes that by-products never return, so that an uphill cycle can run, that a dose of Si or B limits itself, and that just one layer of a compound film can react in a cycle, and mixes freely. It also assumes that H and a co-reactant's own species don't crowd the precursor's, though in DFT's layers they do. Many windows rest on that, so a note gives rev-vdW-DF2's value with shared crowding where it differs. Each cycle has its own list of steps, whose choice can change a carbon-bearing precursor's growth hundreds of times, and decide whether there is any. A full layer can jam, since a step's products need their whole size in it, which can give a false lack of growth. Growth can be very sensitive to those sizes: making one residue 7% smaller cut one cycle's a hundredfold, and giving fragments that differ only in H their own sizes, in place of one, moved some onsets by over 200 K, in several functionals alike. Growth counts as the film's where it's near its composition, the precursor doesn't go on depositing with its residues, and no one foreign solid stays favoured, with over one atom a nm² of its foreign elements on the face, through all the doses (in unlimited growth, the precursor's) of the last cycle, or of most of the last ones where they swing. One usually is after some dose, so a real film may be impure. Growth doesn't count as self-limited where a longer dose of the precursor, or of a co-reactant with Al or Zn, was found to raise the deposit steeply, to several layers. All four functionals put every checked deposition from a halide, a carbonyl or RuO4 too far uphill, by about half of its enthalpy's mean size, so a lack of growth, or etching, may be false even where they agree. This model missed our pass mark against published processes (70% of each outcome right, and temperatures within 50 K, better than guessing their median and 75% in order). So did an earlier version, whose cases guided its changes. It ran at its own doses, on flat faces, and is fitted to no case, but wasn't built blind to any. Growth counted, self-limited or not, at any temperature that the paper tried, unless one foreign solid stayed favoured. The figures are rev-vdW-DF2's. Its new cases are too few for a pass. Of 6 processes that grew the metal, it grew it in 3, but all of those are just old cases with one more dose. In 6 that grew an oxide or a nitride, it grew no metal, but nothing else either. For 7 precursors, its temperatures of decomposition were a mean 219 K from the published ones (42% of the absolute temperature; +162 K with its sign), or 120 K (23%; +40 K) if their carbon can become graphite, against 85 K for guessing their median. Many of the published ones are only upper bounds, and one is disputed. On the old cases, which are no test of the changes, it grew the metal in 19 of the 24 that did (RPBE in 4, and rev-vdW-DF2 in 2 if every adsorbate crowds every other), and wrongly in 3 of the 11 that didn't. It was off by 78 K (16%; +58 K) in 18 lowest reported temperatures of growth, against 47 K for guessing, and by 267 K (50%; +255 K) in 8 of decomposition, or 126 K (24%; +37 K) with graphite, against 86 K. Temperatures outside 50 to 650 °C count as those ends, and without graphite 9 of the 15 precursors didn't decompose below 650 °C. Most of the processes that grew the metal burn the ligands of Ru, Rh or Ir, and none confirms the model's growth from a chloride, or of a silicide or an aluminide. The model also missed our pass mark on published processes for Co, Cu, Ni, Pt, W and four nitrides, with no silicide or aluminide among them. They were listed beforehand, but the model was then changed after runs on closely related cycles, and a few weren't calculated. In rev-vdW-DF2 it grew the metal in 13 of 15 that did (7 if every adsorbate crowds every other, and 4 in RPBE), though two of those were only a Cu precursor's own decomposition. The count stayed at 13 until more of nitrogen's steps were added, which made it 14, but that came after these results had been seen, so the gain is no test. It grew the metal in just 2 of 12 more that had been set aside as poorer tests. It grew a conducting nitride in 2 of 10 that did, and only from 450 °C. Of 28 that gave an oxide, another nitride or nothing, it wrongly grew the conductor in 11 (4 with that crowding), and nothing in 14. With O₂ or O₃ as the only co-reactant, all 12 processes of Co, Cu, Ni and W really gave oxides, but it gave the metal in 7. It was off by a mean 122 K (23% of the absolute temperature; +89 K with its sign) in 11 lowest reported temperatures of growth, most of all on the nitrides, against 79 K for guessing their median. In 11 temperatures of decomposition, many only bounds and none on Cu or Ni, it was off by 264 K (51%; +264 K), or 135 K (26%; +84 K) with graphite, against 66 K. Those figures count as 650 °C the 2 that didn't grow below that, and the 7 that didn't decompose (1 with graphite)."], "members": [{"member": "NiSi(010)", "note": "With shared crowding, 598 K. Any metal from the precursor by itself grows at this compound face's rates, though it would soon cover the face, so such growth may be false. As the precursor lands, a ligand already lets go of much of its hold on the metal, so its binding includes that, and its first barriers aren't those of the whole molecule. Whether a search finds such a form is partly chance, and can make similar precursors' binding differ by over 2 eV. The precursor's carbon has no sink in the model's main runs, so any that stays shuts the face, and limits the growth by assumption. A lack of deposition by the precursor alone, or a window's upper end, is therefore no sign that it's stable. In the other limit, if its carbon can also become graphite with no barrier, which may be too easy, the precursor alone first goes on depositing at 175 °C in rev-vdW-DF2. Only bare C atoms and chains become graphite, so any other fragments can jam the face, and delay that by over 100 K. Near or below the simulated amounts of Ni*, DFT's layers rebuild the face or react, so their saturation is unsure, and a real face may go on reacting.", "rev-vdW-DF2": 798.0, "r²SCAN+rVV10": 873.0, "optB88-vdW": 773.0, "RPBE": 548.0}, {"member": "NiSi(111)", "note": "No temperature can be given in rev-vdW-DF2, r²SCAN+rVV10, optB88-vdW and RPBE. The precursor's carbon has no sink in the model's main runs, so any that stays shuts the face, and limits the growth by assumption. A lack of deposition by the precursor alone, or a window's upper end, is therefore no sign that it's stable. In the other limit, if its carbon can also become graphite with no barrier, which may be too easy, the precursor alone still stops up to 650 °C in rev-vdW-DF2. Other residues, or fragments that don't reach bare C, can still shut the face, so that is no sign of stability either."}, {"member": "NiSi₂(111)", "note": "No temperature can be given in RPBE. With shared crowding, 823 K. Any metal from the precursor by itself grows at this compound face's rates, though it would soon cover the face, so such growth may be false. The precursor's carbon has no sink in the model's main runs, so any that stays shuts the face, and limits the growth by assumption. A lack of deposition by the precursor alone, or a window's upper end, is therefore no sign that it's stable. In the other limit, if its carbon can also become graphite with no barrier, which may be too easy, the precursor alone first goes on depositing at 550 °C in rev-vdW-DF2. Only bare C atoms and chains become graphite, so any other fragments can jam the face, and delay that by over 100 K.", "rev-vdW-DF2": 873.0, "r²SCAN+rVV10": 898.0, "optB88-vdW": 873.0}, {"member": "δ-Ni₂Si(100)", "note": "No temperature can be given in rev-vdW-DF2, optB88-vdW and RPBE. With shared crowding, 673 K. Any metal from the precursor by itself grows at this compound face's rates, though it would soon cover the face, so such growth may be false. As the precursor lands, a ligand already lets go of much of its hold on the metal, so its binding includes that, and its first barriers aren't those of the whole molecule. Whether a search finds such a form is partly chance, and can make similar precursors' binding differ by over 2 eV. The precursor's carbon has no sink in the model's main runs, so any that stays shuts the face, and limits the growth by assumption. A lack of deposition by the precursor alone, or a window's upper end, is therefore no sign that it's stable. In the other limit, if its carbon can also become graphite with no barrier, which may be too easy, the precursor alone first goes on depositing at 475 °C in rev-vdW-DF2. Only bare C atoms and chains become graphite, so any other fragments can jam the face, and delay that by over 100 K.", "r²SCAN+rVV10": 873.0}], "agreement": {"margin": 25.0, "all methods but RPBE": {"on_each_member's_sign": {"agree": 2, "disagree": 0}, "on_each_pair's_order": {"agree": 0, "disagree": 0, "too_close_to_tell": 1}}, "all methods": {"on_each_member's_sign": {"agree": 2, "disagree": 0}, "on_each_pair's_order": {"agree": 0, "disagree": 0, "too_close_to_tell": 1}}, "rev-vdW-DF2 against r²SCAN+rVV10": {"on_each_member's_sign": {"agree": 2, "disagree": 0}, "on_each_pair's_order": {"agree": 0, "disagree": 0, "too_close_to_tell": 1}, "mean_difference": -50.0, "mean_absolute_difference_as_percent_of_the_mean_size": 5.6, "mean_absolute_difference_in_changes_between_members_as_percent_of_their_mean_size": null}, "optB88-vdW against r²SCAN+rVV10": {"on_each_member's_sign": {"agree": 2, "disagree": 0}, "on_each_pair's_order": {"agree": 0, "disagree": 0, "too_close_to_tell": 1}, "mean_difference": -62.5, "mean_absolute_difference_as_percent_of_the_mean_size": 7.1, "mean_absolute_difference_in_changes_between_members_as_percent_of_their_mean_size": null}}}, {"quantity": "the lowest temperature at which one dose of the precursor by itself leaves a C atom a nm² in broken ligands, in K", "methods_and_checks": ["Our own mean-field simulations of thermal ALD on one face of the film, every 25 °C from 50 to 650 °C, with rate constants from plane-wave DFT: rev-vdW-DF2's structures and vibrations, and each functional's single points. Doses are 10 Pa of the precursor for 2 s and 100 Pa of each co-reactant for 10 s. optB88-vdW is close kin to rev-vdW-DF2, and RPBE has no dispersion, which can give a molecule a false barrier to landing. The model has only the film's own surface and buries free carbon only where a quantity says so, so it can miss the decomposition that ends a real window. It assumes that by-products never return, so that an uphill cycle can run, that a dose of Si or B limits itself, and that just one layer of a compound film can react in a cycle, and mixes freely. It also assumes that H and a co-reactant's own species don't crowd the precursor's, though in DFT's layers they do. Many windows rest on that, so a note gives rev-vdW-DF2's value with shared crowding where it differs. Each cycle has its own list of steps, whose choice can change a carbon-bearing precursor's growth hundreds of times, and decide whether there is any. A full layer can jam, since a step's products need their whole size in it, which can give a false lack of growth. Growth can be very sensitive to those sizes: making one residue 7% smaller cut one cycle's a hundredfold, and giving fragments that differ only in H their own sizes, in place of one, moved some onsets by over 200 K, in several functionals alike. Growth counts as the film's where it's near its composition, the precursor doesn't go on depositing with its residues, and no one foreign solid stays favoured, with over one atom a nm² of its foreign elements on the face, through all the doses (in unlimited growth, the precursor's) of the last cycle, or of most of the last ones where they swing. One usually is after some dose, so a real film may be impure. Growth doesn't count as self-limited where a longer dose of the precursor, or of a co-reactant with Al or Zn, was found to raise the deposit steeply, to several layers. All four functionals put every checked deposition from a halide, a carbonyl or RuO4 too far uphill, by about half of its enthalpy's mean size, so a lack of growth, or etching, may be false even where they agree. This model missed our pass mark against published processes (70% of each outcome right, and temperatures within 50 K, better than guessing their median and 75% in order). So did an earlier version, whose cases guided its changes. It ran at its own doses, on flat faces, and is fitted to no case, but wasn't built blind to any. Growth counted, self-limited or not, at any temperature that the paper tried, unless one foreign solid stayed favoured. The figures are rev-vdW-DF2's. Its new cases are too few for a pass. Of 6 processes that grew the metal, it grew it in 3, but all of those are just old cases with one more dose. In 6 that grew an oxide or a nitride, it grew no metal, but nothing else either. For 7 precursors, its temperatures of decomposition were a mean 219 K from the published ones (42% of the absolute temperature; +162 K with its sign), or 120 K (23%; +40 K) if their carbon can become graphite, against 85 K for guessing their median. Many of the published ones are only upper bounds, and one is disputed. On the old cases, which are no test of the changes, it grew the metal in 19 of the 24 that did (RPBE in 4, and rev-vdW-DF2 in 2 if every adsorbate crowds every other), and wrongly in 3 of the 11 that didn't. It was off by 78 K (16%; +58 K) in 18 lowest reported temperatures of growth, against 47 K for guessing, and by 267 K (50%; +255 K) in 8 of decomposition, or 126 K (24%; +37 K) with graphite, against 86 K. Temperatures outside 50 to 650 °C count as those ends, and without graphite 9 of the 15 precursors didn't decompose below 650 °C. Most of the processes that grew the metal burn the ligands of Ru, Rh or Ir, and none confirms the model's growth from a chloride, or of a silicide or an aluminide. The model also missed our pass mark on published processes for Co, Cu, Ni, Pt, W and four nitrides, with no silicide or aluminide among them. They were listed beforehand, but the model was then changed after runs on closely related cycles, and a few weren't calculated. In rev-vdW-DF2 it grew the metal in 13 of 15 that did (7 if every adsorbate crowds every other, and 4 in RPBE), though two of those were only a Cu precursor's own decomposition. The count stayed at 13 until more of nitrogen's steps were added, which made it 14, but that came after these results had been seen, so the gain is no test. It grew the metal in just 2 of 12 more that had been set aside as poorer tests. It grew a conducting nitride in 2 of 10 that did, and only from 450 °C. Of 28 that gave an oxide, another nitride or nothing, it wrongly grew the conductor in 11 (4 with that crowding), and nothing in 14. With O₂ or O₃ as the only co-reactant, all 12 processes of Co, Cu, Ni and W really gave oxides, but it gave the metal in 7. It was off by a mean 122 K (23% of the absolute temperature; +89 K with its sign) in 11 lowest reported temperatures of growth, most of all on the nitrides, against 79 K for guessing their median. In 11 temperatures of decomposition, many only bounds and none on Cu or Ni, it was off by 264 K (51%; +264 K), or 135 K (26%; +84 K) with graphite, against 66 K. Those figures count as 650 °C the 2 that didn't grow below that, and the 7 that didn't decompose (1 with graphite)."], "members": [{"member": "NiSi(010)", "note": "Perhaps lower in rev-vdW-DF2, r²SCAN+rVV10, optB88-vdW and RPBE. With shared crowding, 348 K. Any metal from the precursor by itself grows at this compound face's rates, though it would soon cover the face, so such growth may be false. As the precursor lands, a ligand already lets go of much of its hold on the metal, so its binding includes that, and its first barriers aren't those of the whole molecule. Whether a search finds such a form is partly chance, and can make similar precursors' binding differ by over 2 eV. The precursor's carbon has no sink in the model's main runs, so any that stays shuts the face, and limits the growth by assumption. A lack of deposition by the precursor alone, or a window's upper end, is therefore no sign that it's stable. In the other limit, if its carbon can also become graphite with no barrier, which may be too easy, the precursor alone first goes on depositing at 175 °C in rev-vdW-DF2. Only bare C atoms and chains become graphite, so any other fragments can jam the face, and delay that by over 100 K. Near or below the simulated amounts of Ni*, DFT's layers rebuild the face or react, so their saturation is unsure, and a real face may go on reacting.", "rev-vdW-DF2": 323.0, "r²SCAN+rVV10": 323.0, "optB88-vdW": 323.0, "RPBE": 323.0}, {"member": "NiSi(111)", "note": "Perhaps lower in rev-vdW-DF2, r²SCAN+rVV10 and optB88-vdW. With shared crowding, 473 K. The precursor's carbon has no sink in the model's main runs, so any that stays shuts the face, and limits the growth by assumption. A lack of deposition by the precursor alone, or a window's upper end, is therefore no sign that it's stable. In the other limit, if its carbon can also become graphite with no barrier, which may be too easy, the precursor alone still stops up to 650 °C in rev-vdW-DF2. Other residues, or fragments that don't reach bare C, can still shut the face, so that is no sign of stability either.", "rev-vdW-DF2": 323.0, "r²SCAN+rVV10": 323.0, "optB88-vdW": 323.0, "RPBE": 448.0}, {"member": "NiSi₂(111)", "note": "Perhaps lower in rev-vdW-DF2, r²SCAN+rVV10, optB88-vdW and RPBE. With shared crowding, 448 K. Any metal from the precursor by itself grows at this compound face's rates, though it would soon cover the face, so such growth may be false. The precursor's carbon has no sink in the model's main runs, so any that stays shuts the face, and limits the growth by assumption. A lack of deposition by the precursor alone, or a window's upper end, is therefore no sign that it's stable. In the other limit, if its carbon can also become graphite with no barrier, which may be too easy, the precursor alone first goes on depositing at 550 °C in rev-vdW-DF2. Only bare C atoms and chains become graphite, so any other fragments can jam the face, and delay that by over 100 K.", "rev-vdW-DF2": 323.0, "r²SCAN+rVV10": 323.0, "optB88-vdW": 323.0, "RPBE": 323.0}, {"member": "δ-Ni₂Si(100)", "note": "Perhaps lower in rev-vdW-DF2, r²SCAN+rVV10, optB88-vdW and RPBE. Any metal from the precursor by itself grows at this compound face's rates, though it would soon cover the face, so such growth may be false. As the precursor lands, a ligand already lets go of much of its hold on the metal, so its binding includes that, and its first barriers aren't those of the whole molecule. Whether a search finds such a form is partly chance, and can make similar precursors' binding differ by over 2 eV. The precursor's carbon has no sink in the model's main runs, so any that stays shuts the face, and limits the growth by assumption. A lack of deposition by the precursor alone, or a window's upper end, is therefore no sign that it's stable. In the other limit, if its carbon can also become graphite with no barrier, which may be too easy, the precursor alone first goes on depositing at 475 °C in rev-vdW-DF2. Only bare C atoms and chains become graphite, so any other fragments can jam the face, and delay that by over 100 K.", "rev-vdW-DF2": 323.0, "r²SCAN+rVV10": 323.0, "optB88-vdW": 323.0, "RPBE": 323.0}], "agreement": {"margin": 25.0, "all methods but RPBE": {"on_each_member's_sign": {"agree": 4, "disagree": 0}, "on_each_pair's_order": {"agree": 0, "disagree": 0, "too_close_to_tell": 6}}, "all methods": {"on_each_member's_sign": {"agree": 4, "disagree": 0}, "on_each_pair's_order": {"agree": 0, "disagree": 0, "too_close_to_tell": 6}}, "r²SCAN+rVV10 against rev-vdW-DF2": {"on_each_member's_sign": {"agree": 4, "disagree": 0}, "on_each_pair's_order": {"agree": 0, "disagree": 0, "too_close_to_tell": 6}, "mean_difference": 0.0, "mean_absolute_difference_as_percent_of_the_mean_size": 0.0, "mean_absolute_difference_in_changes_between_members_as_percent_of_their_mean_size": null}, "optB88-vdW against rev-vdW-DF2": {"on_each_member's_sign": {"agree": 4, "disagree": 0}, "on_each_pair's_order": {"agree": 0, "disagree": 0, "too_close_to_tell": 6}, "mean_difference": 0.0, "mean_absolute_difference_as_percent_of_the_mean_size": 0.0, "mean_absolute_difference_in_changes_between_members_as_percent_of_their_mean_size": null}, "RPBE against rev-vdW-DF2": {"on_each_member's_sign": {"agree": 4, "disagree": 0}, "on_each_pair's_order": {"agree": 0, "disagree": 0, "too_close_to_tell": 6}, "mean_difference": 31.2, "mean_absolute_difference_as_percent_of_the_mean_size": 9.7, "mean_absolute_difference_in_changes_between_members_as_percent_of_their_mean_size": null}}}, {"quantity": "the lowest temperature at which the precursor by itself goes on depositing if its carbon can also become graphite with no barrier, in K", "methods_and_checks": ["Our own mean-field simulations of thermal ALD on one face of the film, every 25 °C from 50 to 650 °C, with rate constants from plane-wave DFT: rev-vdW-DF2's structures and vibrations, and each functional's single points. Doses are 10 Pa of the precursor for 2 s and 100 Pa of each co-reactant for 10 s. optB88-vdW is close kin to rev-vdW-DF2, and RPBE has no dispersion, which can give a molecule a false barrier to landing. The model has only the film's own surface and buries free carbon only where a quantity says so, so it can miss the decomposition that ends a real window. It assumes that by-products never return, so that an uphill cycle can run, that a dose of Si or B limits itself, and that just one layer of a compound film can react in a cycle, and mixes freely. It also assumes that H and a co-reactant's own species don't crowd the precursor's, though in DFT's layers they do. Many windows rest on that, so a note gives rev-vdW-DF2's value with shared crowding where it differs. Each cycle has its own list of steps, whose choice can change a carbon-bearing precursor's growth hundreds of times, and decide whether there is any. A full layer can jam, since a step's products need their whole size in it, which can give a false lack of growth. Growth can be very sensitive to those sizes: making one residue 7% smaller cut one cycle's a hundredfold, and giving fragments that differ only in H their own sizes, in place of one, moved some onsets by over 200 K, in several functionals alike. Growth counts as the film's where it's near its composition, the precursor doesn't go on depositing with its residues, and no one foreign solid stays favoured, with over one atom a nm² of its foreign elements on the face, through all the doses (in unlimited growth, the precursor's) of the last cycle, or of most of the last ones where they swing. One usually is after some dose, so a real film may be impure. Growth doesn't count as self-limited where a longer dose of the precursor, or of a co-reactant with Al or Zn, was found to raise the deposit steeply, to several layers. All four functionals put every checked deposition from a halide, a carbonyl or RuO4 too far uphill, by about half of its enthalpy's mean size, so a lack of growth, or etching, may be false even where they agree. This model missed our pass mark against published processes (70% of each outcome right, and temperatures within 50 K, better than guessing their median and 75% in order). So did an earlier version, whose cases guided its changes. It ran at its own doses, on flat faces, and is fitted to no case, but wasn't built blind to any. Growth counted, self-limited or not, at any temperature that the paper tried, unless one foreign solid stayed favoured. The figures are rev-vdW-DF2's. Its new cases are too few for a pass. Of 6 processes that grew the metal, it grew it in 3, but all of those are just old cases with one more dose. In 6 that grew an oxide or a nitride, it grew no metal, but nothing else either. For 7 precursors, its temperatures of decomposition were a mean 219 K from the published ones (42% of the absolute temperature; +162 K with its sign), or 120 K (23%; +40 K) if their carbon can become graphite, against 85 K for guessing their median. Many of the published ones are only upper bounds, and one is disputed. On the old cases, which are no test of the changes, it grew the metal in 19 of the 24 that did (RPBE in 4, and rev-vdW-DF2 in 2 if every adsorbate crowds every other), and wrongly in 3 of the 11 that didn't. It was off by 78 K (16%; +58 K) in 18 lowest reported temperatures of growth, against 47 K for guessing, and by 267 K (50%; +255 K) in 8 of decomposition, or 126 K (24%; +37 K) with graphite, against 86 K. Temperatures outside 50 to 650 °C count as those ends, and without graphite 9 of the 15 precursors didn't decompose below 650 °C. Most of the processes that grew the metal burn the ligands of Ru, Rh or Ir, and none confirms the model's growth from a chloride, or of a silicide or an aluminide. The model also missed our pass mark on published processes for Co, Cu, Ni, Pt, W and four nitrides, with no silicide or aluminide among them. They were listed beforehand, but the model was then changed after runs on closely related cycles, and a few weren't calculated. In rev-vdW-DF2 it grew the metal in 13 of 15 that did (7 if every adsorbate crowds every other, and 4 in RPBE), though two of those were only a Cu precursor's own decomposition. The count stayed at 13 until more of nitrogen's steps were added, which made it 14, but that came after these results had been seen, so the gain is no test. It grew the metal in just 2 of 12 more that had been set aside as poorer tests. It grew a conducting nitride in 2 of 10 that did, and only from 450 °C. Of 28 that gave an oxide, another nitride or nothing, it wrongly grew the conductor in 11 (4 with that crowding), and nothing in 14. With O₂ or O₃ as the only co-reactant, all 12 processes of Co, Cu, Ni and W really gave oxides, but it gave the metal in 7. It was off by a mean 122 K (23% of the absolute temperature; +89 K with its sign) in 11 lowest reported temperatures of growth, most of all on the nitrides, against 79 K for guessing their median. In 11 temperatures of decomposition, many only bounds and none on Cu or Ni, it was off by 264 K (51%; +264 K), or 135 K (26%; +84 K) with graphite, against 66 K. Those figures count as 650 °C the 2 that didn't grow below that, and the 7 that didn't decompose (1 with graphite)."], "members": [{"member": "NiSi(010)", "note": "With shared crowding, 523 K. Any metal from the precursor by itself grows at this compound face's rates, though it would soon cover the face, so such growth may be false. As the precursor lands, a ligand already lets go of much of its hold on the metal, so its binding includes that, and its first barriers aren't those of the whole molecule. Whether a search finds such a form is partly chance, and can make similar precursors' binding differ by over 2 eV. The precursor's carbon has no sink in the model's main runs, so any that stays shuts the face, and limits the growth by assumption. A lack of deposition by the precursor alone, or a window's upper end, is therefore no sign that it's stable. In the other limit, if its carbon can also become graphite with no barrier, which may be too easy, the precursor alone first goes on depositing at 175 °C in rev-vdW-DF2. Only bare C atoms and chains become graphite, so any other fragments can jam the face, and delay that by over 100 K. Near or below the simulated amounts of Ni*, DFT's layers rebuild the face or react, so their saturation is unsure, and a real face may go on reacting.", "rev-vdW-DF2": 448.0, "r²SCAN+rVV10": 473.0, "optB88-vdW": 473.0, "RPBE": 498.0}, {"member": "NiSi(111)", "note": "No temperature can be given in rev-vdW-DF2, r²SCAN+rVV10 and optB88-vdW. With shared crowding, 923 K. The precursor's carbon has no sink in the model's main runs, so any that stays shuts the face, and limits the growth by assumption. A lack of deposition by the precursor alone, or a window's upper end, is therefore no sign that it's stable. In the other limit, if its carbon can also become graphite with no barrier, which may be too easy, the precursor alone still stops up to 650 °C in rev-vdW-DF2. Other residues, or fragments that don't reach bare C, can still shut the face, so that is no sign of stability either.", "RPBE": 923.0}, {"member": "NiSi₂(111)", "note": "No temperature can be given in RPBE. Any metal from the precursor by itself grows at this compound face's rates, though it would soon cover the face, so such growth may be false. The precursor's carbon has no sink in the model's main runs, so any that stays shuts the face, and limits the growth by assumption. A lack of deposition by the precursor alone, or a window's upper end, is therefore no sign that it's stable. In the other limit, if its carbon can also become graphite with no barrier, which may be too easy, the precursor alone first goes on depositing at 550 °C in rev-vdW-DF2. Only bare C atoms and chains become graphite, so any other fragments can jam the face, and delay that by over 100 K.", "rev-vdW-DF2": 823.0, "r²SCAN+rVV10": 873.0, "optB88-vdW": 848.0}, {"member": "δ-Ni₂Si(100)", "note": "With shared crowding, 673 K. Any metal from the precursor by itself grows at this compound face's rates, though it would soon cover the face, so such growth may be false. As the precursor lands, a ligand already lets go of much of its hold on the metal, so its binding includes that, and its first barriers aren't those of the whole molecule. Whether a search finds such a form is partly chance, and can make similar precursors' binding differ by over 2 eV. The precursor's carbon has no sink in the model's main runs, so any that stays shuts the face, and limits the growth by assumption. A lack of deposition by the precursor alone, or a window's upper end, is therefore no sign that it's stable. In the other limit, if its carbon can also become graphite with no barrier, which may be too easy, the precursor alone first goes on depositing at 475 °C in rev-vdW-DF2. Only bare C atoms and chains become graphite, so any other fragments can jam the face, and delay that by over 100 K.", "rev-vdW-DF2": 748.0, "r²SCAN+rVV10": 773.0, "optB88-vdW": 748.0, "RPBE": 748.0}], "agreement": {"margin": 25.0, "all methods but RPBE": {"on_each_member's_sign": {"agree": 3, "disagree": 0}, "on_each_pair's_order": {"agree": 3, "disagree": 0}}, "all methods": {"on_each_member's_sign": {"agree": 3, "disagree": 0}, "on_each_pair's_order": {"agree": 3, "disagree": 0}}, "r²SCAN+rVV10 against rev-vdW-DF2": {"on_each_member's_sign": {"agree": 3, "disagree": 0}, "on_each_pair's_order": {"agree": 3, "disagree": 0}, "mean_difference": 33.3, "mean_absolute_difference_as_percent_of_the_mean_size": 5.0, "mean_absolute_difference_in_changes_between_members_as_percent_of_their_mean_size": 6.7}, "optB88-vdW against rev-vdW-DF2": {"on_each_member's_sign": {"agree": 3, "disagree": 0}, "on_each_pair's_order": {"agree": 3, "disagree": 0}, "mean_difference": 16.7, "mean_absolute_difference_as_percent_of_the_mean_size": 2.5, "mean_absolute_difference_in_changes_between_members_as_percent_of_their_mean_size": 6.7}, "RPBE against rev-vdW-DF2": {"on_each_member's_sign": {"agree": 2, "disagree": 0}, "on_each_pair's_order": {"agree": 1, "disagree": 0}, "mean_difference": 25.0, "mean_absolute_difference_as_percent_of_the_mean_size": 4.2, "mean_absolute_difference_in_changes_between_members_as_percent_of_their_mean_size": 16.7}}}, {"quantity": "the width of the film's window of self-limited growth up to 400 °C, in K (25 for each temperature in it)", "methods_and_checks": ["Our own mean-field simulations of thermal ALD on one face of the film, every 25 °C from 50 to 650 °C, with rate constants from plane-wave DFT: rev-vdW-DF2's structures and vibrations, and each functional's single points. Doses are 10 Pa of the precursor for 2 s and 100 Pa of each co-reactant for 10 s. optB88-vdW is close kin to rev-vdW-DF2, and RPBE has no dispersion, which can give a molecule a false barrier to landing. The model has only the film's own surface and buries free carbon only where a quantity says so, so it can miss the decomposition that ends a real window. It assumes that by-products never return, so that an uphill cycle can run, that a dose of Si or B limits itself, and that just one layer of a compound film can react in a cycle, and mixes freely. It also assumes that H and a co-reactant's own species don't crowd the precursor's, though in DFT's layers they do. Many windows rest on that, so a note gives rev-vdW-DF2's value with shared crowding where it differs. Each cycle has its own list of steps, whose choice can change a carbon-bearing precursor's growth hundreds of times, and decide whether there is any. A full layer can jam, since a step's products need their whole size in it, which can give a false lack of growth. Growth can be very sensitive to those sizes: making one residue 7% smaller cut one cycle's a hundredfold, and giving fragments that differ only in H their own sizes, in place of one, moved some onsets by over 200 K, in several functionals alike. Growth counts as the film's where it's near its composition, the precursor doesn't go on depositing with its residues, and no one foreign solid stays favoured, with over one atom a nm² of its foreign elements on the face, through all the doses (in unlimited growth, the precursor's) of the last cycle, or of most of the last ones where they swing. One usually is after some dose, so a real film may be impure. Growth doesn't count as self-limited where a longer dose of the precursor, or of a co-reactant with Al or Zn, was found to raise the deposit steeply, to several layers. All four functionals put every checked deposition from a halide, a carbonyl or RuO4 too far uphill, by about half of its enthalpy's mean size, so a lack of growth, or etching, may be false even where they agree. This model missed our pass mark against published processes (70% of each outcome right, and temperatures within 50 K, better than guessing their median and 75% in order). So did an earlier version, whose cases guided its changes. It ran at its own doses, on flat faces, and is fitted to no case, but wasn't built blind to any. Growth counted, self-limited or not, at any temperature that the paper tried, unless one foreign solid stayed favoured. The figures are rev-vdW-DF2's. Its new cases are too few for a pass. Of 6 processes that grew the metal, it grew it in 3, but all of those are just old cases with one more dose. In 6 that grew an oxide or a nitride, it grew no metal, but nothing else either. For 7 precursors, its temperatures of decomposition were a mean 219 K from the published ones (42% of the absolute temperature; +162 K with its sign), or 120 K (23%; +40 K) if their carbon can become graphite, against 85 K for guessing their median. Many of the published ones are only upper bounds, and one is disputed. On the old cases, which are no test of the changes, it grew the metal in 19 of the 24 that did (RPBE in 4, and rev-vdW-DF2 in 2 if every adsorbate crowds every other), and wrongly in 3 of the 11 that didn't. It was off by 78 K (16%; +58 K) in 18 lowest reported temperatures of growth, against 47 K for guessing, and by 267 K (50%; +255 K) in 8 of decomposition, or 126 K (24%; +37 K) with graphite, against 86 K. Temperatures outside 50 to 650 °C count as those ends, and without graphite 9 of the 15 precursors didn't decompose below 650 °C. Most of the processes that grew the metal burn the ligands of Ru, Rh or Ir, and none confirms the model's growth from a chloride, or of a silicide or an aluminide. The model also missed our pass mark on published processes for Co, Cu, Ni, Pt, W and four nitrides, with no silicide or aluminide among them. They were listed beforehand, but the model was then changed after runs on closely related cycles, and a few weren't calculated. In rev-vdW-DF2 it grew the metal in 13 of 15 that did (7 if every adsorbate crowds every other, and 4 in RPBE), though two of those were only a Cu precursor's own decomposition. The count stayed at 13 until more of nitrogen's steps were added, which made it 14, but that came after these results had been seen, so the gain is no test. It grew the metal in just 2 of 12 more that had been set aside as poorer tests. It grew a conducting nitride in 2 of 10 that did, and only from 450 °C. Of 28 that gave an oxide, another nitride or nothing, it wrongly grew the conductor in 11 (4 with that crowding), and nothing in 14. With O₂ or O₃ as the only co-reactant, all 12 processes of Co, Cu, Ni and W really gave oxides, but it gave the metal in 7. It was off by a mean 122 K (23% of the absolute temperature; +89 K with its sign) in 11 lowest reported temperatures of growth, most of all on the nitrides, against 79 K for guessing their median. In 11 temperatures of decomposition, many only bounds and none on Cu or Ni, it was off by 264 K (51%; +264 K), or 135 K (26%; +84 K) with graphite, against 66 K. Those figures count as 650 °C the 2 that didn't grow below that, and the 7 that didn't decompose (1 with graphite)."], "members": [{"member": "NiSi(010)", "note": "With shared crowding, 50 K. Any metal from the precursor by itself grows at this compound face's rates, though it would soon cover the face, so such growth may be false. As the precursor lands, a ligand already lets go of much of its hold on the metal, so its binding includes that, and its first barriers aren't those of the whole molecule. Whether a search finds such a form is partly chance, and can make similar precursors' binding differ by over 2 eV. The precursor's carbon has no sink in the model's main runs, so any that stays shuts the face, and limits the growth by assumption. A lack of deposition by the precursor alone, or a window's upper end, is therefore no sign that it's stable. In the other limit, if its carbon can also become graphite with no barrier, which may be too easy, the precursor alone first goes on depositing at 175 °C in rev-vdW-DF2. Only bare C atoms and chains become graphite, so any other fragments can jam the face, and delay that by over 100 K. Growth counts as self-limited at 475 °C in RPBE, though it's unlimited at a lower temperature. Only thresholds tell the two apart, so it may still rise in step with the dose. Near or below the simulated amounts of Ni*, DFT's layers rebuild the face or react, so their saturation is unsure, and a real face may go on reacting.", "rev-vdW-DF2": 0.0, "r²SCAN+rVV10": 0.0, "optB88-vdW": 25.0, "RPBE": 0.0}, {"member": "NiSi(111)", "note": "The precursor's carbon has no sink in the model's main runs, so any that stays shuts the face, and limits the growth by assumption. A lack of deposition by the precursor alone, or a window's upper end, is therefore no sign that it's stable. In the other limit, if its carbon can also become graphite with no barrier, which may be too easy, the precursor alone still stops up to 650 °C in rev-vdW-DF2. Other residues, or fragments that don't reach bare C, can still shut the face, so that is no sign of stability either.", "rev-vdW-DF2": 0.0, "r²SCAN+rVV10": 0.0, "optB88-vdW": 0.0, "RPBE": 0.0}, {"member": "NiSi₂(111)", "note": "Any metal from the precursor by itself grows at this compound face's rates, though it would soon cover the face, so such growth may be false. The precursor's carbon has no sink in the model's main runs, so any that stays shuts the face, and limits the growth by assumption. A lack of deposition by the precursor alone, or a window's upper end, is therefore no sign that it's stable. In the other limit, if its carbon can also become graphite with no barrier, which may be too easy, the precursor alone first goes on depositing at 550 °C in rev-vdW-DF2. Only bare C atoms and chains become graphite, so any other fragments can jam the face, and delay that by over 100 K. At 250 °C in rev-vdW-DF2; 225 °C in optB88-vdW, where no growth is given, Ni starts to deposit within 200 more cycles, though perhaps not as the pure film. A functional was run so long at one temperature at most, so growth may start late at others too. In rev-vdW-DF2 at 350 °C a dose converts or removes nearly all of the main solid in the one layer within reach, so with a deeper reach it might go on.", "rev-vdW-DF2": 0.0, "r²SCAN+rVV10": 75.0, "optB88-vdW": 0.0, "RPBE": 0.0}, {"member": "δ-Ni₂Si(100)", "note": "Any metal from the precursor by itself grows at this compound face's rates, though it would soon cover the face, so such growth may be false. As the precursor lands, a ligand already lets go of much of its hold on the metal, so its binding includes that, and its first barriers aren't those of the whole molecule. Whether a search finds such a form is partly chance, and can make similar precursors' binding differ by over 2 eV. The precursor's carbon has no sink in the model's main runs, so any that stays shuts the face, and limits the growth by assumption. A lack of deposition by the precursor alone, or a window's upper end, is therefore no sign that it's stable. In the other limit, if its carbon can also become graphite with no barrier, which may be too easy, the precursor alone first goes on depositing at 475 °C in rev-vdW-DF2. Only bare C atoms and chains become graphite, so any other fragments can jam the face, and delay that by over 100 K. Near or below the simulated amounts of Si*, DFT's layers rebuild the face or react, so their saturation is unsure, and a real face may go on reacting.", "rev-vdW-DF2": 0.0, "r²SCAN+rVV10": 0.0, "optB88-vdW": 0.0, "RPBE": 0.0}], "agreement": {"margin": 25.0, "all methods but RPBE": {"on_each_member's_sign": {"agree": 0, "disagree": 0, "too_close_to_tell": 4}, "on_each_pair's_order": {"agree": 0, "disagree": 0, "too_close_to_tell": 6}}, "all methods": {"on_each_member's_sign": {"agree": 0, "disagree": 0, "too_close_to_tell": 4}, "on_each_pair's_order": {"agree": 0, "disagree": 0, "too_close_to_tell": 6}}, "r²SCAN+rVV10 against rev-vdW-DF2": {"on_each_member's_sign": {"agree": 0, "disagree": 0, "too_close_to_tell": 4}, "on_each_pair's_order": {"agree": 0, "disagree": 0, "too_close_to_tell": 6}, "mean_difference": 18.8, "mean_absolute_difference_as_percent_of_the_mean_size": null, "mean_absolute_difference_in_changes_between_members_as_percent_of_their_mean_size": null}, "optB88-vdW against rev-vdW-DF2": {"on_each_member's_sign": {"agree": 0, "disagree": 0, "too_close_to_tell": 4}, "on_each_pair's_order": {"agree": 0, "disagree": 0, "too_close_to_tell": 6}, "mean_difference": 6.25, "mean_absolute_difference_as_percent_of_the_mean_size": null, "mean_absolute_difference_in_changes_between_members_as_percent_of_their_mean_size": null}, "RPBE against rev-vdW-DF2": {"on_each_member's_sign": {"agree": 0, "disagree": 0, "too_close_to_tell": 4}, "on_each_pair's_order": {"agree": 0, "disagree": 0, "too_close_to_tell": 6}, "mean_difference": 0.0, "mean_absolute_difference_as_percent_of_the_mean_size": null, "mean_absolute_difference_in_changes_between_members_as_percent_of_their_mean_size": null}}}]}